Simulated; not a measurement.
{"property": "local vibrational modes of a defect", "host": "4H-SiC", "formula": "SiC", "defect": "As on a site of Si paired with an interstitial N", "symbol": "As_Si–N_i", "charge": "+1", "space_group_of_the_host": "P6_3mc", "series": ["Local modes of an interstitial N paired with another defect, in 4H-SiC", "Local modes of As_Si–N_i in 4H-SiC, by charge", "Local modes of As_Si–N_i(+1) across hosts"], "method": "Every value is calculated by DFT, and not measured, in the plane-wave PAW program VASP 6.6.1, and is in the meta-GGA r²SCAN unless it's under another method's name. The cell has 96 sites, on the lattice of r²SCAN in our DFT code, with one mean-value k-point, a cutoff of 500 eV and the PAW files As_GW, C_GW_new, N_GW_new and Si. Its charge has a uniform background, and its forces no correction for that. Each run began with a rough one in PBEsol, from neutral atoms, whose mismatch in charge can set off a BRMIX warning there. The form and spin that it starts from were the lowest at this charge in HSE06, in a search of many sites, shapes and spins in our DFT code, on an earlier build, in which this charge is stable for some Fermi levels. That leaves out states whose carrier spreads into the host's bands. Such a search misses a lower form in about 4% of cases. r²SCAN relaxed that start, and moved the light atom (N#1) by ±0.02 Å along three axes. The other force constants began as the perfect supercell's in r²SCAN, with guessed springs for new bonds. Those that a local mode needs were then calculated, by further moves along it, until at least 95% of it lay along calculated moves. That analysis is by our own code. To compare methods, the screened hybrid HSE06 and the GGAs PBEsol and RPBE were each set to relax the defect in that cell, and to move it there along the highest of those modes, up to three (only the highest of a degenerate set), allowing for a small change in their shape. All keep that one lattice. Each method's own would change its values. There is no dispersion term, spin–orbit coupling, temperature or zero-point expansion of the lattice.", "lab_check": "For modes of heavier atoms, r²SCAN passed a check against 45 measured lines in semiconductors, with none in an oxide. It found no mode for one. Its harmonic values of the rest were 2.0% off on average and 9% at worst, and its changes between defects in one host were 8% off, with the right sign in 269 of the 270 that were over 3%. HSE06 was about 2% off, and PBEsol and RPBE 3 to 4% too low. Over both H and heavier atoms, 45 isotope shifts were 4.6% off. Most of the measured lines were read in abstracts, reviews and tables, and no mode in a gap of the host's bands was among them.", "known_error": "In 95 defects in oxides, nitrides and other crystals with wide gaps, a cell of about twice this size changed local modes by 0.5% on average and 2.6% at most, but for one that relaxed otherwise. A 2×2×2 k-mesh changed those of about 120 defects by 0.2% on average and 3% at most. Harder PAW files at 950 eV changed 115 defects' modes by 0.5% on average and 7% at most. Moving every atom changed three defects' by at most 0.2%. A mode near a band's edge can count as local in one cell and not in another, and one can be missed if it's weakly localised, above all in a gap, or if it lies mostly on a displaced neighbour. Under 1,000 cm⁻¹ HSE06's values, which come from its forces, are now and then rough. ", "definitions": "A local mode here lies outside the perfect crystal's phonon bands (over 1% above their top, or in a gap and 2.5% clear of them), and has at least 30% of its kinetic energy on the light atoms and their neighbours. The defect's other atoms may have modes of their own, which are given apart, and only where they were calculated and lie over 2% above the bands. The point group is that of the atoms within about 3 Å of the defect, to 0.05 Å. Modes that it makes degenerate are given as one, at their mean, since the cell's shape and its k-points can split them, and can lower the point group too. Wavenumbers are harmonic unless they're called anharmonic, and are for each element's commonest isotope. Whether a mode shows in infrared absorption or Raman scattering isn't calculated. A light atom's force constants and own wavenumbers are with every other atom held, along its three principal axes, and aren't lines of a spectrum. Its quartiles are those of the wavenumbers among which its kinetic energy along that axis is shared once all atoms move. Inside the host's bands these are rough, since they rest mostly on the perfect crystal's force constants, and are no sharp lines. A small v is a vacancy.", "structure_in_r²SCAN": {"shape": "One N lies 0.77 Å from a 4-fold site of C, with 1 C at 1.35 Å and 2 Si at 1.70 to 1.72 Å. One As lies on a 4-fold site of Si, with 4 C at 1.84 to 1.92 Å. Those two atoms are 2.65 Å apart. Of the host's other atoms, these have drawn apart: Si–C from 1.90 to 2.48 Å and C–Si from 1.88 to 2.51 Å.", "point_group": "C1", "atoms_Å": {"N#1": "0.000 0.000 0.000", "C#2": "0.032 -1.111 0.770", "Si#3": "0.002 -0.473 -1.630", "Si#4": "0.002 1.392 1.011", "As#5": "-1.663 -1.677 1.207", "C#6": "0.000 1.131 2.900", "Si#7": "1.673 -1.687 1.211"}, "largest_force_left_eV/Å": 0.006}, "electrons_in_r²SCAN": {"net_spin_μB": 1, "moments_in_the_atoms'_spheres_μB": {"N#1": 0.06, "C#2": 0.42}, "least_gap_within_one_spin_at_the_k_point_eV": 2.06, "energies_of_other_net_spins_above_it_unrelaxed_eV": {"3 μB": 2.88}}, "top_of_the_host's_phonon_bands_in_r²SCAN": "956 cm⁻¹, from the force constants of a perfect cell of 160 sites. Those lack the long-range field of the longest longitudinal optical waves, which may lie higher, or in a gap. Without that field a gap among the optical bands can also close, and a mode in it then isn't listed.", "local_modes": [{"r²SCAN_wavenumber_cm⁻¹": 1395, "degeneracy": 1, "lies": "46% above the host's phonon bands", "motion": "It mainly stretches C#2–N#1.", "shares_of_its_kinetic_energy": {"C#2": 0.53, "N#1": 0.46}, "moves_for_a_longest_of_1": {"N#1": "-0.02 0.71 -0.48", "C#2": "0.13 -0.82 0.56", "Si#7": "-0.05 0.01 -0.01"}, "changes_of_bonds_with_those_moves": {"N#1–C#2": 1.85, "N#1–Si#3": -0.27, "N#1–Si#4": -0.29}, "direction_of_N#1's_move": "56° from the c axis", "isotopes_in_r²SCAN": [{"change": "¹⁵N in place of ¹⁴N at N#1", "wavenumber_cm⁻¹": 1374, "shift_cm⁻¹": -21.3}, {"change": "¹³C in place of ¹²C at C#2", "wavenumber_cm⁻¹": 1367, "shift_cm⁻¹": -28.6}], "by_method_cm⁻¹": {"r²SCAN": 1395, "HSE06": 1426, "PBEsol": 1389, "RPBE": 1377}, "methods'_range_as_%_of_their_mean": 3.5}, {"r²SCAN_wavenumber_cm⁻¹": 1017, "degeneracy": 1, "lies": "6% above the host's phonon bands", "shares_of_its_kinetic_energy": {"N#1": 0.62, "C#2": 0.12, "Si#3": 0.1, "Si#4": 0.06, "Si#7": 0.02}, "moves_for_a_longest_of_1": {"N#1": "0.02 0.61 0.79", "C#2": "-0.47 0.01 0.02", "Si#3": "0.00 -0.09 -0.27", "Si#4": "0.00 -0.16 -0.15", "Si#7": "0.12 -0.02 0.03"}, "changes_of_bonds_with_those_moves": {"N#1–Si#3": 1.21, "N#1–Si#4": -1.18}, "direction_of_N#1's_move": "38° from the c axis", "isotopes_in_r²SCAN": [{"change": "¹⁵N in place of ¹⁴N at N#1", "wavenumber_cm⁻¹": 991, "shift_cm⁻¹": -25.2}], "by_method_cm⁻¹": {"r²SCAN": 1017, "HSE06": 1020, "PBEsol": 990, "RPBE": 995}, "methods'_range_as_%_of_their_mean": 2.9}, {"r²SCAN_wavenumber_cm⁻¹": 1012, "degeneracy": 1, "lies": "6% above the host's phonon bands, but so near them that the longest longitudinal optical waves, which the cell lacks, may reach it", "shares_of_its_kinetic_energy": {"C#2": 0.68, "N#1": 0.13, "Si#7": 0.11, "As#5": 0.02}, "moves_for_a_longest_of_1": {"N#1": "-0.04 0.10 0.38", "C#2": "1.00 0.02 0.00", "Si#3": "0.00 -0.04 -0.10", "Si#4": "0.00 -0.06 -0.05", "As#5": "-0.07 -0.01 0.01", "Si#7": "-0.25 0.06 -0.05"}, "changes_of_bonds_with_those_moves": {"N#1–C#2": -0.13, "N#1–Si#3": 0.5, "N#1–Si#4": -0.39}, "isotopes_in_r²SCAN": [{"change": "¹⁵N in place of ¹⁴N at N#1", "no_value": "It then mixes with other modes, or no longer counts as local."}, {"change": "¹³C in place of ¹²C at C#2", "wavenumber_cm⁻¹": 982, "shift_cm⁻¹": -30.3}], "by_method_cm⁻¹": {"r²SCAN": 1012, "HSE06": 1016, "PBEsol": 985, "RPBE": 992}, "methods'_range_as_%_of_their_mean": 3.1}, {"r²SCAN_wavenumber_cm⁻¹": 666, "degeneracy": 1, "lies": "in the gap between the host's phonon bands, from 627 to 740 cm⁻¹", "shares_of_its_kinetic_energy": {"Si#4": 0.16, "Si#3": 0.16, "N#1": 0.15, "C#2": 0.14, "C#6": 0.08}, "moves_for_a_longest_of_1": {"N#1": "-0.04 -0.82 0.49", "C#2": "-0.19 -0.82 0.54", "Si#3": "0.02 -0.07 -0.68", "Si#4": "0.01 0.62 0.33", "As#5": "0.09 0.06 -0.04", "C#6": "0.00 0.58 0.48", "Si#7": "-0.16 0.13 -0.09"}, "changes_of_bonds_with_those_moves": {"N#1–Si#3": 0.92, "N#1–Si#4": 1.07}, "isotopes_in_r²SCAN": [{"change": "¹⁵N in place of ¹⁴N at N#1", "wavenumber_cm⁻¹": 662, "shift_cm⁻¹": -3.5}]}], "light_atoms_in_r²SCAN": [{"atom": "N#1", "neighbours_Å": {"C#2": 1.352, "Si#3": 1.698, "Si#4": 1.72}, "principal_axes": [{"axis": "0.00 0.85 -0.53", "force_constant_eV/Å²": 55.1, "own_wavenumber_cm⁻¹": 1035, "quartiles_cm⁻¹": [540, 760, 1400]}, {"axis": "0.00 -0.53 -0.85", "force_constant_eV/Å²": 42.0, "own_wavenumber_cm⁻¹": 904, "quartiles_cm⁻¹": [910, 1020, 1020]}, {"axis": "1.00 0.00 0.00", "force_constant_eV/Å²": 6.37, "own_wavenumber_cm⁻¹": 352, "quartiles_cm⁻¹": [230, 340, 400]}]}], "bonds_by_method_Å": {"N#1–C#2": {"r²SCAN": 1.352, "HSE06": 1.349, "PBEsol": 1.35, "RPBE": 1.355}}, "host_crystal": {"primitive_cell_Å": ["3.0779 0.0000 0.0000", "-1.5390 2.6655 0.0000", "0.0000 0.0000 10.0772"], "supercell_matrices": {"96 sites": [[4, 2, 0], [-2, 2, 0], [1, 2, 1]]}}, "run_times": ["r²SCAN relaxation, force constants and local modes, in VASP, in the small cell (97 atoms): 2,118 s on 16 vCPUs (AMD EPYC).", "HSE06 relaxation and displacements, in VASP, in the small cell (97 atoms): 2,087 s on 32 vCPUs (AMD EPYC).", "PBEsol relaxation and displacements, in VASP, in the small cell (97 atoms): 601 s on 16 vCPUs (Intel Xeon).", "RPBE relaxation and displacements, in VASP, in the small cell (97 atoms): 670 s on 16 vCPUs (AMD EPYC).", "r²SCAN single point at another spin, in VASP, in the small cell (97 atoms): 229 s on 16 vCPUs (Intel Xeon)."]}